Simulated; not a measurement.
{"material": "P6₃/mmc GaSe(0001) on Fm-3m Na₂O(111)", "family": "junctions of semiconductors and insulators", "design": {"substrate": "Na2O", "film": "GaSe P6_3/mmc", "fit": 1}, "method": "One abrupt interface between two stoichiometric slabs in vacuum, at 0 K, with the film strained to the substrate. Indices are on the axes of each space group's standard setting. Each crystal was relaxed beforehand in r²SCAN+rVV10 in VASP. The learned potential PET-MAD ranked its faces and endings, and with D3 chose the arrangement, and but for magnetic metals and some other magnets set the film's thinning and inner displacements and each slab's far face, which DFT holds as they are. r²SCAN+rVV10 in our DFT code (PAW, 480 eV, dipole correction) relaxed up to 6 Å on each side of the interface, and the same atoms of each slab alone, for up to three pairs of endings. The values are those of the pair with the highest work of separation less the cost of its two cuts, which is the potential's less what the bare slabs gain in DFT. Band edges are those of the unstrained bulk crystals in HSE06, plus any spin–orbit shift from r²SCAN in VASP, lined up by the atoms' potentials in each slab's middle, and followed to the interface along any field there.", "check_against_measurements": {"summary": "The valence offsets were compared with published measurements on 103 pairs, whatever face was measured, and the conduction offsets on 40, many of them derived from measured gaps. They were 0.91 and 0.93 eV off (root mean square). Half of the valence offsets were within 0.38 eV, but 19 missed by over 1 eV, and the worst by 3.9 eV. Sorted afterwards, those with a face that is said to be made neutral by a partly filled plane, or with a warning of a field, did no better than predicting no change, and those with a gap of over 6 eV were about 1.2 eV off. The work and the dipole are unchecked. About a fifth of the library was added after this comparison: most of its magnets, ordered alloys and semimetals, every crystal of over 24 atoms, and those with Pr, Nd or a noble gas.", "properties": {"valence offset": {"bar": "missed, with a mean error in a change of 0.92 eV, against a bar of 0.35 and 1.76 for predicting no change", "least_change_taken_as_resolved": "0.95 eV"}, "conduction offset": {"bar": "missed, with a mean error in a change of 0.70 eV, against a bar of 0.35 and 1.42 for predicting no change", "least_change_taken_as_resolved": "0.95 eV"}}}, "known_limit": "Our DFT code often warns that a k-mesh, which is shifted off Γ, lacks the crystal's symmetry. For 107 bulk crystals with that warning, the HSE06 gaps were within 0.1 eV of VASP's. Its effect on the slabs is untested.", "warnings": ["Nothing tests how far the two crystals would react in time, or whether this interface could be grown. Other faces, endings or oxygen contents can give very different values."], "substrate": {"formula": "Na2O", "space_group": "Fm-3m", "lattice_lengths_A": [5.461, 5.461, 5.461], "face": "(111)", "cells_in_the_ending": 1, "outer_planes_before_relaxing": "Na, O at 0.8 Å, Na at 1.6 Å", "on_the_relaxed_bare_face": "each element's outermost atom lies at a depth of 0.0 Å for Na and 0.8 Å for O", "hse06_gap_eV": 3.59, "r2scan_rvv10_gap_without_spin_orbit_coupling_eV": 2.64, "spin_orbit_coupling_included": false, "bare_ionisation_energy_eV": 3.94, "bare_electron_affinity_eV": 0.35}, "film": {"formula": "GaSe", "space_group": "P6_3/mmc", "lattice_lengths_A": [3.757, 3.757, 16.024], "face": "(0001)", "cells_in_the_ending": 1, "outer_planes_before_relaxing": "Se, Ga at 1.2 Å", "on_the_relaxed_bare_face": "each element's outermost atom lies at a depth of 0.0 Å for Se and 1.1 Å for Ga", "note": "The lattice lengths are the unstrained crystal's, and the bare levels the strained film's.", "hse06_gap_eV": 1.79, "r2scan_rvv10_gap_without_spin_orbit_coupling_eV": 1.41, "spin_orbit_coupling_included": true, "bare_ionisation_energy_eV": 5.5, "bare_electron_affinity_eV": 3.7}, "fit": "1 cell of GaSe(0001) on 1 of Na₂O(111), with [1-210] along [10-1], in 12.9 Å² and 30 atoms; the film is strained by +2.8% and +2.8% in the plane and −1.3% along its normal", "values": {"valence_offset_eV": -0.62, "conduction_offset_eV": -2.42, "work_of_separation_J_per_m2": 0.29, "shortest_distance_across_A": 3.34, "interface_dipole_eV": 0.94, "alignment": "staggered (type II), with the lower conduction edge in GaSe and the higher valence edge in Na₂O"}, "standard_errors": {}, "definitions": {"valence_offset_eV": "The film's valence edge less the substrate's.", "conduction_offset_eV": "The film's conduction edge less the substrate's.", "work_of_separation_J_per_m2": "The energy to part the interface into two relaxed slabs, with the film still strained.", "shortest_distance_across_A": "The shortest distance between an atom of the substrate and one of the film.", "interface_dipole_eV": "How far joining raises the film's levels against the substrate's, from where a common vacuum level puts them."}, "search": ["the learned potential PET-MAD, with D3's dispersion, relaxed 32 placings, and has a work of separation of 0.54 J/m² for this one", "Na₂O ends, before relaxing and in one cell of its face, in Na, O at 0.8 Å, Na at 1.6 Å", "GaSe ends, before relaxing and in one cell of its face, in Se, Ga at 1.2 Å"], "other_endings": [], "bonding": "shortest distance across 3.34 Å (Se–Na, the film's atom first); contacts within 1.17 times their covalent radii and 0.7 Å of both atoms' shortest: Se–Na 7.7 per nm² at 3.34 Å", "structure": {"cell_A": [[3.862, 0.0, 0.0], [-1.931, 3.344, 0.0], [0.0, 0.0, 53.76]], "symbols": "Na O Na Na O Na Na O Na Na O Na Na O Na Na O Na Se Ga Ga Se Se Ga Ga Se Se Ga Ga Se", "substrate_atoms": 18, "positions_from_the_learned_potential_A": [[-1.93, 3.34, 6.65], [1.94, 1.11, 7.47], [0.01, 2.23, 8.28], [1.93, 1.11, 9.85], [0.0, 2.23, 10.63], [0.0, 0.0, 11.42], [0.0, 2.23, 13.0], [0.0, 0.0, 13.79], [1.93, 1.11, 14.57], [0.0, 0.0, 16.15], [1.93, 1.11, 16.94], [0.0, 2.23, 17.73], [1.93, 1.12, 19.31], [0.0, 2.23, 20.06], [0.0, 0.0, 20.88], [-0.0, 2.24, 22.47], [-0.0, 0.01, 23.2], [1.93, 1.13, 24.09], [0.01, 2.29, 47.11], [0.01, 0.06, 45.99], [0.01, 0.06, 43.55], [0.01, 2.29, 42.43], [0.01, 0.06, 39.2], [0.01, 2.29, 38.08], [0.01, 2.29, 35.64], [0.01, 0.06, 34.53], [0.01, 2.29, 31.29], [0.01, 0.06, 30.18], [0.01, 0.06, 27.73], [0.01, 2.29, 26.6]], "relaxed_positions_A": [[-1.93, 3.34, 6.65], [1.94, 1.11, 7.47], [0.01, 2.23, 8.28], [1.93, 1.11, 9.85], [0.0, 2.23, 10.63], [0.0, 0.0, 11.42], [0.0, 2.23, 13.0], [0.0, 0.0, 13.79], [1.93, 1.11, 14.57], [0.0, 0.0, 16.15], [1.93, 1.11, 16.94], [0.0, 2.23, 17.73], [1.93, 1.12, 19.31], [0.0, 2.23, 20.1], [0.0, 0.0, 20.89], [-0.0, 2.24, 22.48], [-0.0, 0.01, 23.25], [1.93, 1.13, 24.09], [0.01, 2.28, 47.1], [0.01, 0.05, 45.99], [0.01, 0.05, 43.54], [0.01, 2.28, 42.42], [0.01, 0.05, 39.19], [0.01, 2.28, 38.07], [0.01, 2.28, 35.63], [0.01, 0.05, 34.52], [0.01, 2.28, 31.28], [0.01, 0.05, 30.18], [0.01, 0.05, 27.74], [0.01, 2.28, 26.61]], "largest_force_eV_per_A": 0.022}, "run_times": ["structure search with the learned potential PET-MAD and D3 (30 atoms): 97 s on 16 vCPUs (AMD EPYC).", "r²SCAN+rVV10 potentials and edges of a bulk crystal in our DFT code, 2 runs (3 to 8 atoms): 7 to 9 s each on 16 vCPUs (AMD EPYC, Intel Xeon).", "HSE06 band edges of a bulk crystal in our DFT code, 2 runs (3 to 8 atoms): 6 to 7 s each on 16 vCPUs (AMD EPYC, Intel Xeon).", "r²SCAN+rVV10 relaxation of a slab in our DFT code, 3 runs (12 to 30 atoms): 17 to 303 s each on 16 vCPUs (Intel Xeon).", "r²SCAN+rVV10 single point of a slab in our DFT code, 3 runs (12 to 30 atoms): 11 to 82 s each on 16 vCPUs (Intel Xeon)."]}